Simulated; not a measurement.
{"formula": "MnCmOTe2", "space_group": "C2/m", "property": "plasma frequency and Fermi velocity", "method": {"name": "r²SCAN", "program": "The DFT code and BoltzTraP2 26.3.1", "known_error": "In our tests on 28 metals, its plasma frequencies missed the measured ones by 13% in the median and were mostly too high, most of all in the magnets Fe and FeSn, at 1.7 and 2.6 times the measured."}, "notes": ["BoltzTraP2 interpolated the bands from 5514 irreducible k-points. The sums over the Fermi surface are at 300 K, without spin–orbit coupling. The plasma frequency is Drude's, unscreened. All electrons are taken to have one mean free path λ, which isn't calculated. Correlations that make electrons heavier are left out.", "In reality an actinide's 5f bands are much changed by spin–orbit coupling and by correlation, which are left out, so these figures are only a rough guide wherever those bands reach the Fermi level.", "These are the figures of the magnetic order that is given, and can change much with that order.", "The remaining notes are on the crystal's structure and ground state.", "Nearly all the compounds of Cm from which the hull is built are copies of like elements' compounds, so a missing competing phase is likelier than usual.", "r²SCAN can give a metal moments that are too large, or that the real one lacks, and can choose the wrong order."], "caution": "The crystal's structure or ground state is in some doubt; see the notes after the results.", "values": {"plasma_frequency_eV": 2.28, "rms_fermi_velocity_1e5_m_per_s": 4.56, "resistivity_times_mean_free_path_1e-16_ohm_m2": 46.1, "lowest_plasma_frequency_eV": 1.72, "highest_plasma_frequency_eV": 2.81, "resistivity_times_mean_free_path_along_best_axis_1e-16_ohm_m2": 32.7, "resistivity_times_mean_free_path_along_worst_axis_1e-16_ohm_m2": 69.5, "spin_polarisation_of_current_percent": 71}, "structure": {"cell": {"a": 12.056, "b": 3.984, "c": 9.545, "beta": 94.25}, "sites": [["Mn", "2a", 0, 0, 0], ["Mn", "2d", 0, 0.5, 0.5], ["Cm", "4i", 0.2198, 0, 0.343], ["O", "4i", 0.3277, 0, 0.5519], ["Te", "4i", 0.0561, 0, 0.7065], ["Te", "4i", 0.3517, 0, 0.943]], "relaxed_in": "r²SCAN", "starting_structure": "a guess, made by putting other elements into another crystal's structure, with its cell estimated from like compounds, by learned potentials and a fit to DFT's volumes"}, "ground_state": {"method": "r²SCAN", "program": "dft", "energy_above_hull_meV_per_atom": 93, "magnetic_order": "ferrimagnetic", "kind_of_order_is_decided_in_this_method": false}, "notes_on_the_results": {"notes": ["The plasma frequency is 2.81 eV along b, 2.18 at 13° from c and 1.72 at 13° from the normal to the bc plane, with a root mean square of 2.28.", "The resistivity times λ is 32.7 × 10⁻¹⁶ Ω m² along b, 49.7 at 19° from c and 69.5 at 19° from the normal to the bc plane, with a harmonic mean of 46.1.", "The mean plasma frequency is 2.11 eV for the majority spin and 0.86 eV for the minority spin, which add in squares. In these sums the two spins have 0.18 and 0.03 states per eV and atom, with root-mean-square velocities of 4.60 and 4.32 × 10⁵ m/s. With one relaxation time, the current's spin polarisation is 71%, in favour of the majority spin.", "The remaining notes are on the crystal's structure and ground state.", "The magnetic order is undecided, since the lowest states are too close to rank with confidence.", "In its magnetic order, a distortion shifts atoms by up to 0.02 Å, which is averaged out in the structure that is given."]}, "run_times": {"this_property": ["r²SCAN single point with band energies, 22 runs (10 atoms, 432 k-points, spin-polarised): from 2.5 min (bands at 320 k-points) to 10 min (bands at 552 k-points) on 16 vCPUs, summing to 1.9 h.", "BoltzTraP2, band interpolation and Boltzmann transport, 4 runs (10 atoms, 7 bands): from 3 s (111 irreducible k-points) to 20 s (1,887 irreducible k-points) on 4 vCPUs, summing to 33 s.", "BoltzTraP2, band interpolation and Boltzmann transport (10 atoms, 7 bands, 5,514 irreducible k-points): 78 s on 32 vCPUs (AMD EPYC).", "Together these used 31 vCPU-hours."]}}